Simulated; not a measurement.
{"property": "segregation of a dopant, solute or vacancy to a planar fault", "host": "AlAs", "host_structure": "zinc-blende", "fault": "intrinsic stacking fault on (1 1 1)", "guest": "Te on a site of As, at a charge of +1", "series": ["Guests on sites of As at the intrinsic stacking fault on (1 1 1) in zinc-blende AlAs"], "definition": "A segregation energy is that of the cell with the guest at a site, less that with it at the reference, 12.7 Å from the fault's middle. A negative one means that the fault binds the guest. The cell has a uniform background of opposite charge, and no free carriers. The record is for this charge alone, which needn't be the stable one. The fault is polar: in r²SCAN an electron's potential energy steps by +0.049 eV across it, as the height rises towards the cation face. So a positive guest lies 0.049 eV higher anywhere below the fault, until free carriers screen the step. Its energies are shifted to count from the crystal on the other side, with the repeated cell's own field taken out. Every method takes r²SCAN's step, so they agree more than they otherwise would.", "method": "r²SCAN, with plane waves and PAW, in a fixed periodic cell of 192 sites, in which the faults lie 26 Å apart and the guest 13.9 Å from its images. The learned potential PET-MAD, which knows no charge, relaxed 20 starts, with the guest or its neighbours pushed off each site. r²SCAN relaxed every atom, from each ideal site, shaken and without symmetry. The plane waves faded out smoothly about a cutoff of 390 eV, with Gaussian smearing of 0.01 eV, and energies are taken to zero width. The k-mesh was 2×2×1, shifted off Γ. The DFT code's search for lower electronic states ran on each final structure, and included magnetic ones. HSE06 and PBEsol repeated the main sites as single points on r²SCAN's structures, at 300 and 300 eV. The structures were scaled by 0.999 for PBEsol, which brings the pure host to that functional's own volume. There is no spin–orbit coupling, and no vibration or temperature. Neighbours are listed out to 3.00 Å, or to 1.22 times the nearest one's distance if that is more.", "known_errors": "No segregation energy has been checked against a measurement. Wider or longer cells moved ten guests' energies by 0.003 eV (3%) on average, and at most by 0.019. A search with about three times the starts, and harder shakes, changed one of 32 cases drawn at random by over 0.01 eV: an interstitial H, by 0.08. None of those guests had a lone pair.", "segregation_energy_on_the_site_nearest_the_fault's_middle_eV": {"r2SCAN": 0.013, "HSE06": 0.019, "PBEsol": 0.017}, "agreement": "The methods agree on the sign. They span 0.006, or 37% of their mean size.", "lowest_site_near_the_fault": {"height_ang": 2.88, "segregation_energy_eV": {"r2SCAN": -0.008, "HSE06": -0.005, "PBEsol": -0.005}}, "sites": [{"height_ang": -0.41, "segregation_energy_eV": {"r2SCAN": 0.013, "HSE06": 0.019, "PBEsol": 0.017}, "r2SCAN": {"without_the_guest": {"stacking": "hexagonal", "neighbours_ang": "3 Al at 2.461, 1 Al at 2.467", "bader_charge_e": -2.11}, "neighbours_ang": "3 Al at 2.691, 1 Al at 2.697", "move_off_the_site_ang": 0.01, "bader_charge_e": -1.49, "gap_on_a_mesh_that_misses_the_band_edges_eV": 2.11}}, {"height_ang": 2.88, "segregation_energy_eV": {"r2SCAN": -0.008, "HSE06": -0.005, "PBEsol": -0.005}, "r2SCAN": {"without_the_guest": {"stacking": "hexagonal", "neighbours_ang": "3 Al at 2.459, 1 Al at 2.467", "bader_charge_e": -2.11}, "neighbours_ang": "3 Al at 2.687, 1 Al at 2.701", "move_off_the_site_ang": 0.01, "bader_charge_e": -1.49, "gap_on_a_mesh_that_misses_the_band_edges_eV": 2.11}}, {"height_ang": -3.7, "segregation_energy_eV": {"r2SCAN": 0.041}, "r2SCAN": {"without_the_guest": {"stacking": "cubic", "neighbours_ang": "4 Al at 2.461", "bader_charge_e": -2.11}, "neighbours_ang": "4 Al at 2.690", "move_off_the_site_ang": 0.01, "bader_charge_e": -1.49, "gap_on_a_mesh_that_misses_the_band_edges_eV": 2.03}}, {"height_ang": -10.26, "segregation_energy_eV": {"r2SCAN": 0.049}, "r2SCAN": {"without_the_guest": {"stacking": "cubic", "neighbours_ang": "4 Al at 2.459", "bader_charge_e": -2.11}, "neighbours_ang": "4 Al at 2.688", "move_off_the_site_ang": 0.0, "bader_charge_e": -1.49, "gap_on_a_mesh_that_misses_the_band_edges_eV": 1.94}}, {"height_ang": 12.71, "role": "the reference", "stands_at_eV": 0.0, "r2SCAN": {"without_the_guest": {"stacking": "cubic", "neighbours_ang": "4 Al at 2.459", "bader_charge_e": -2.11}, "neighbours_ang": "4 Al at 2.688", "move_off_the_site_ang": 0.0, "bader_charge_e": -1.49, "gap_on_a_mesh_that_misses_the_band_edges_eV": 1.94}}], "clean_fault_r2SCAN": {"energy_mJ_per_m2": 27.0, "expansion_along_the_normal_ang": 0.024, "volume_for_each_site_ang3": 22.91}, "perfect_crystal_r2SCAN": {"space_group": "F-43m (216)", "unstrained_cell_to_which_the_indices_refer": {"a_ang": 5.679, "b_ang": 5.679, "c_ang": 5.679, "alpha": 90.0, "beta": 90.0, "gamma": 90.0}, "bulk_modulus_at_fixed_shape_and_sites_GPa": 76, "unstrained_gap_eV": 1.81}, "structures_r2SCAN": {"about": "The atoms are those nearest the guest, in Å from it, with z along the fault's normal.", "cell_ang": [[12.047, -6.955, 0.0], [0.0, 13.91, 0.0], [0.0, 0.0, 26.253]], "at_a_height_of_-0.41_ang": ["Te 0.000 0.000 0.000", "Al 2.193 1.266 0.911", "Al 0.000 -2.532 0.911", "Al -2.193 1.266 0.911", "Al 0.001 0.000 -2.697", "As 2.017 3.514 -0.001", "As 4.052 -0.011 -0.001", "As -2.035 -3.504 -0.001", "As 2.036 -3.504 -0.001", "As -4.052 -0.011 -0.001", "As -2.017 3.514 -0.001", "As 2.038 1.176 -3.316", "As 0.001 -2.352 -3.315", "As -2.037 1.176 -3.315", "As 2.023 1.167 3.340", "As 0.001 -2.336 3.340", "As -2.022 1.168 3.340", "Al 0.000 0.000 4.124"], "at_the_reference": ["Te 0.000 0.000 0.000", "Al -2.191 -1.266 0.903", "Al 0.001 2.531 0.903", "Al 2.192 -1.265 0.902", "Al 0.001 -0.001 -2.691", "As -4.051 0.010 -0.006", "As -2.034 3.503 -0.006", "As 2.036 3.503 -0.006", "As -2.016 -3.515 -0.006", "As 2.018 -3.514 -0.006", "As 4.053 0.010 -0.006", "As -2.036 1.175 -3.305", "As 2.038 1.175 -3.305", "As 0.001 -2.353 -3.305", "As -2.017 -1.165 3.325", "As 0.001 2.329 3.324", "As 2.018 -1.165 3.324"]}, "run_times": ["r²SCAN relaxation of the perfect crystal, in the DFT code (2 atoms): 7 s on 8 vCPUs (AMD EPYC).", "r²SCAN relaxation of a fault, with single points of it and of the perfect crystal, in the DFT code, 2 runs (16 to 28 atoms): 43 to 103 s each on 16 vCPUs (AMD EPYC).", "a search of a guest's sites and forms on the learned potential PET-MAD (192 atoms): 116 s on 16 vCPUs (AMD EPYC).", "r²SCAN runs of the wide cell without a guest, in the DFT code, 2 runs (192 atoms): 22 to 117 s each on 16 vCPUs (AMD EPYC).", "r²SCAN relaxation and single point of a guest at one site, in the DFT code, 5 runs (192 atoms): 351 to 680 s each on 16 vCPUs (AMD EPYC, Intel Xeon, Intel Xeon 6975P-C).", "HSE06 single points on r²SCAN's structures, in the DFT code (192 atoms): 56 s on one H100.", "PBEsol search for the perfect crystal's volume, in the DFT code (2 atoms): 4 s on 8 vCPUs (AMD EPYC).", "PBEsol single points on r²SCAN's structures, in the DFT code, 3 runs (192 atoms): 234 to 483 s each on 16 vCPUs (AMD EPYC 9755, Intel Xeon)."]}